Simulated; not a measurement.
{"material": "P-3m1 Rb₂PtC₂(10-10) on F-43m BP(110)", "family": "junctions of semiconductors and insulators", "design": {"substrate": "BP", "film": "Rb2PtC2", "fit": 1}, "method": "One abrupt interface between two stoichiometric slabs in vacuum, at 0 K, with the film strained to the substrate. Indices are on the axes of each space group's standard setting. Each crystal was relaxed beforehand in r²SCAN+rVV10 in VASP. The learned potential PET-MAD ranked its faces and endings, and with D3 chose the arrangement, and but for magnetic metals and some other magnets set the film's thinning and inner displacements and each slab's far face, which DFT holds as they are. r²SCAN+rVV10 in our DFT code (PAW, 480 eV, dipole correction) relaxed up to 6 Å on each side of the interface, and the same atoms of each slab alone, for up to three pairs of endings. The values are those of the pair with the highest work of separation less the cost of its two cuts, which is the potential's less what the bare slabs gain in DFT. Band edges are those of the unstrained bulk crystals in HSE06, plus any spin–orbit shift from r²SCAN in VASP, lined up by the atoms' potentials in each slab's middle, and followed to the interface along any field there.", "check_against_measurements": {"summary": "The valence offsets were compared with published measurements on 103 pairs, whatever face was measured, and the conduction offsets on 40, many of them derived from measured gaps. They were 0.91 and 0.93 eV off (root mean square). Half of the valence offsets were within 0.38 eV, but 19 missed by over 1 eV, and the worst by 3.9 eV. Sorted afterwards, those with a face that is said to be made neutral by a partly filled plane, or with a warning of a field, did no better than predicting no change, and those with a gap of over 6 eV were about 1.2 eV off. The work and the dipole are unchecked. About a fifth of the library was added after this comparison: most of its magnets, ordered alloys and semimetals, every crystal of over 24 atoms, and those with Pr, Nd or a noble gas.", "properties": {"valence offset": {"bar": "missed, with a mean error in a change of 0.92 eV, against a bar of 0.35 and 1.76 for predicting no change", "least_change_taken_as_resolved": "0.95 eV"}, "conduction offset": {"bar": "missed, with a mean error in a change of 0.70 eV, against a bar of 0.35 and 1.42 for predicting no change", "least_change_taken_as_resolved": "0.95 eV"}}}, "known_limit": "Our DFT code often warns that a k-mesh, which is shifted off Γ, lacks the crystal's symmetry. For 107 bulk crystals with that warning, the HSE06 gaps were within 0.1 eV of VASP's. Its effect on the slabs is untested.", "warnings": ["Nothing tests how far the two crystals would react in time, or whether this interface could be grown. Other faces, endings or oxygen contents can give very different values."], "caution": "Some of these results are doubtful; see the notes after them.", "substrate": {"formula": "BP", "space_group": "F-43m", "lattice_lengths_A": [4.527, 4.527, 4.527], "face": "(110)", "cells_in_the_ending": 1, "outer_planes_before_relaxing": "BP, BP at 1.6 Å", "on_the_relaxed_bare_face": "each element's outermost atom lies at a depth of 0.0 Å for P and 0.5 Å for B", "hse06_gap_eV": 1.95, "r2scan_rvv10_gap_without_spin_orbit_coupling_eV": 1.38, "spin_orbit_coupling_included": false, "bare_ionisation_energy_eV": 6.09, "bare_electron_affinity_eV": 4.14}, "film": {"formula": "Rb2PtC2", "space_group": "P-3m1", "lattice_lengths_A": [5.352, 5.352, 5.191], "face": "(10-10)", "cells_in_the_ending": 1, "outer_planes_before_relaxing": "Rb, PtC₂ at 1.5 Å", "on_the_relaxed_bare_face": "each element's outermost atom lies at a depth of 0.0 Å for Rb, 1.3 Å for C and 1.3 Å for Pt", "note": "The lattice lengths are the unstrained crystal's, and the bare levels the strained film's.", "hse06_gap_eV": 1.49, "r2scan_rvv10_gap_without_spin_orbit_coupling_eV": 1.19, "spin_orbit_coupling_included": true, "bare_ionisation_energy_eV": 2.13, "bare_electron_affinity_eV": 0.64}, "fit": "3 cells of Rb₂PtC₂(10-10) on 6 of BP(110), with [1-210] along [1-1-2], in 86.9 Å² and 243 atoms; the film is strained by +3.6% and +0.7% in the plane and −2.1% along its normal", "values": {"valence_offset_eV": 1.21, "conduction_offset_eV": 0.75, "work_of_separation_J_per_m2": 0.41, "shortest_distance_across_A": 3.35, "interface_dipole_eV": -2.75, "alignment": "staggered (type II), with the lower conduction edge in BP and the higher valence edge in Rb₂PtC₂"}, "standard_errors": {}, "definitions": {"valence_offset_eV": "The film's valence edge less the substrate's.", "conduction_offset_eV": "The film's conduction edge less the substrate's.", "work_of_separation_J_per_m2": "The energy to part the interface into two relaxed slabs, with the film still strained.", "shortest_distance_across_A": "The shortest distance between an atom of the substrate and one of the film.", "interface_dipole_eV": "How far joining raises the film's levels against the substrate's, from where a common vacuum level puts them."}, "search": ["the learned potential PET-MAD, with D3's dispersion, relaxed 32 placings, and has a work of separation of 0.55 J/m² for this one", "BP ends, before relaxing and in one cell of its face, in BP, BP at 1.6 Å", "Rb₂PtC₂ ends, before relaxing and in one cell of its face, in Rb, PtC₂ at 1.5 Å"], "other_endings": [], "bonding": "shortest distance across 3.35 Å (Rb–P, the film's atom first); contacts within 1.17 times their covalent radii and 0.7 Å of both atoms' shortest: Rb–P 4.6 per nm² at 3.35–3.59 Å", "structure": {"cell_A": [[3.201, 4.527, 0.0], [-12.804, 9.054, 0.0], [0.0, 0.0, 60.48]], "symbols": "B P B P B P B P B P B P B P B P B P B P B P B P B P B P B P B P B P B P B P B P B P B P B P B P B P B P B P B P B P B P B P B P B P B P B P B P B P B P B P B P B P B P B P B P B P B P B P B P B P B P B P B P B P B P B P B P B P B P B P B P B P B P B P B P B P B P B P B P B P B P B P B P B P B P B P B P B P B P B P B P B P B P B P B P Rb Pt C C Rb Rb Pt C C Rb Rb Pt C C Rb Rb Pt C C Rb Rb Pt C C Rb Rb Pt C C Rb Rb Pt C C Rb Rb Pt C C Rb Rb Pt C C Rb Rb Pt C C Rb Rb Pt C C Rb Rb Pt C C Rb Rb Pt C C Rb Rb Pt C C Rb Rb Pt C C Rb", "substrate_atoms": 168, "positions_from_the_learned_potential_A": [[-8.0, 11.08, 8.14], [-9.6, 10.14, 7.67], [-9.6, 9.06, 9.39], [-11.2, 7.95, 9.41], [-8.0, 11.32, 11.02], [-9.6, 10.18, 11.01], [-9.6, 9.05, 12.62], [-8.0, 12.45, 12.62], [-8.0, 11.32, 14.22], [-9.6, 10.19, 14.22], [-9.6, 9.05, 15.82], [-11.2, 7.92, 15.82], [-8.0, 11.32, 17.42], [-9.6, 10.19, 17.42], [-9.6, 9.05, 19.02], [-11.2, 7.92, 19.02], [-8.0, 11.32, 20.62], [-9.6, 10.19, 20.62], [-9.6, 9.05, 22.22], [-11.2, 7.92, 22.22], [-8.0, 11.32, 23.82], [-9.6, 10.19, 23.82], [-9.6, 9.05, 25.41], [-11.21, 7.92, 25.42], [-8.01, 11.33, 27.04], [-9.61, 10.22, 27.02], [-9.61, 8.83, 28.3], [-8.01, 12.42, 28.77], [-4.8, 6.56, 8.14], [-6.4, 5.61, 7.67], [-6.4, 4.53, 9.39], [-4.8, 7.95, 9.41], [-4.8, 6.79, 11.02], [-6.4, 5.66, 11.01], [-6.4, 4.53, 12.62], [-4.8, 7.92, 12.62], [-4.8, 6.79, 14.22], [-6.4, 5.66, 14.22], [-6.4, 4.53, 15.82], [-4.8, 7.92, 15.82], [-4.8, 6.79, 17.42], [-6.4, 5.66, 17.42], [-6.4, 4.53, 19.02], [-4.8, 7.92, 19.02], [-4.8, 6.79, 20.62], [-6.4, 5.66, 20.62], [-6.4, 4.53, 22.22], [-4.8, 7.92, 22.22], [-4.8, 6.79, 23.82], [-6.4, 5.66, 23.82], [-3.2, 9.05, 25.41], [-4.8, 7.92, 25.42], [-4.81, 6.79, 27.03], [-6.4, 5.69, 27.02], [-3.19, 8.83, 28.3], [-4.8, 7.9, 28.73], [-8.0, 6.56, 8.14], [-6.4, 10.14, 7.67], [-6.4, 9.06, 9.39], [-8.0, 7.95, 9.41], [-8.0, 6.79, 11.02], [-6.4, 10.18, 11.01], [-6.4, 9.05, 12.62], [-8.0, 7.92, 12.62], [-8.0, 6.79, 14.22], [-6.4, 10.19, 14.22], [-6.4, 9.05, 15.82], [-8.0, 7.92, 15.82], [-8.0, 6.79, 17.42], [-6.4, 10.19, 17.42], [-6.4, 9.05, 19.02], [-8.0, 7.92, 19.02], [-8.0, 6.79, 20.62], [-6.4, 10.19, 20.62], [-6.4, 9.05, 22.22], [-8.0, 7.92, 22.22], [-8.0, 6.79, 23.82], [-6.4, 10.19, 23.82], [-6.4, 9.06, 25.41], [-8.0, 7.92, 25.42], [-8.0, 6.8, 27.04], [-6.4, 10.22, 27.02], [-6.4, 8.84, 28.29], [-8.0, 7.91, 28.74], [-1.6, 6.56, 8.14], [-3.2, 5.61, 7.67], [-3.2, 4.53, 9.39], [-4.8, 3.43, 9.41], [-1.6, 6.79, 11.02], [-3.2, 5.66, 11.01], [-3.2, 4.53, 12.62], [-1.6, 7.92, 12.62], [-1.6, 6.79, 14.22], [-3.2, 5.66, 14.22], [-3.2, 4.53, 15.82], [-4.8, 3.4, 15.82], [-1.6, 6.79, 17.42], [-3.2, 5.66, 17.42], [-3.2, 4.53, 19.02], [-4.8, 3.4, 19.02], [-1.6, 6.79, 20.62], [-3.2, 5.66, 20.62], [-3.2, 4.53, 22.22], [-4.8, 3.4, 22.22], [-1.6, 6.79, 23.82], [-3.2, 5.66, 23.81], [-3.2, 4.53, 25.41], [-1.6, 7.92, 25.42], [-1.6, 6.8, 27.04], [-3.21, 5.69, 27.02], [-3.21, 4.29, 28.28], [-1.6, 7.88, 28.77], [-11.2, 11.08, 8.14], [0.0, 1.09, 7.67], [0.0, 0.0, 9.39], [1.6, 3.43, 9.41], [-11.2, 11.32, 11.02], [0.0, 1.13, 11.01], [0.0, 0.0, 12.62], [1.6, 3.4, 12.62], [1.6, 2.26, 14.22], [-0.0, 1.13, 14.22], [0.0, 0.0, 15.82], [1.6, 3.4, 15.82], [1.6, 2.26, 17.42], [-0.0, 1.13, 17.42], [0.0, 0.0, 19.02], [1.6, 3.4, 19.02], [1.6, 2.26, 20.62], [-0.0, 1.13, 20.62], [0.0, 0.0, 22.22], [1.6, 3.4, 22.22], [-11.2, 11.32, 23.82], [-0.0, 1.13, 23.81], [-9.6, 13.58, 25.4], [1.6, 3.4, 25.42], [1.59, 2.27, 27.03], [-0.0, 1.16, 27.02], [-9.6, 13.36, 28.3], [1.59, 3.37, 28.75], [-1.6, 2.03, 8.14], [0.0, 5.61, 7.67], [0.0, 4.53, 9.39], [-1.6, 3.43, 9.41], [-1.6, 2.26, 11.02], [0.0, 5.66, 11.01], [-0.0, 4.53, 12.62], [-1.6, 3.4, 12.62], [-1.6, 2.26, 14.22], [-0.0, 5.66, 14.22], [-0.0, 4.53, 15.82], [-1.6, 3.4, 15.82], [-1.6, 2.26, 17.42], [-0.0, 5.66, 17.42], [-0.0, 4.53, 19.02], [-1.6, 3.4, 19.02], [-1.6, 2.26, 20.62], [-0.0, 5.66, 20.62], [-0.0, 4.53, 22.22], [-1.6, 3.4, 22.22], [-1.6, 2.26, 23.82], [-0.0, 5.66, 23.81], [-0.0, 4.52, 25.4], [-1.6, 3.39, 25.42], [-1.6, 2.26, 27.02], [-0.0, 5.69, 27.01], [-0.0, 4.3, 28.28], [-1.6, 3.36, 28.72], [0.25, 3.07, 52.81], [-9.47, 13.32, 51.46], [0.69, 6.15, 51.46], [1.73, 5.41, 51.45], [-1.6, 4.37, 49.94], [1.9, 5.3, 48.44], [1.42, 2.27, 46.97], [-1.2, 4.18, 46.96], [-0.22, 3.38, 46.98], [-0.06, 6.73, 45.48], [0.25, 3.1, 43.92], [3.02, 4.54, 42.43], [0.4, 6.44, 42.42], [1.38, 5.65, 42.44], [-1.66, 4.46, 40.94], [1.85, 5.36, 39.38], [1.42, 2.27, 37.89], [-1.2, 4.18, 37.88], [-0.22, 3.38, 37.9], [-0.08, 6.78, 36.44], [0.21, 3.24, 34.77], [2.94, 4.68, 33.44], [-2.86, 2.1, 33.46], [-1.84, 1.34, 33.45], [-1.77, 4.87, 31.71], [-4.02, 6.09, 52.81], [-0.93, 7.29, 51.46], [-3.58, 9.16, 51.46], [-2.54, 8.43, 51.45], [-5.86, 7.39, 49.94], [-2.37, 8.32, 48.44], [-2.84, 5.29, 46.97], [-5.47, 7.2, 46.96], [-4.49, 6.4, 46.98], [-4.33, 9.74, 45.48], [-4.02, 6.12, 43.92], [-1.24, 7.55, 42.43], [-3.87, 9.46, 42.42], [-2.89, 8.66, 42.44], [-5.93, 7.48, 40.94], [-2.42, 8.38, 39.38], [-2.84, 5.29, 37.89], [-5.47, 7.2, 37.88], [-4.49, 6.4, 37.9], [-4.36, 9.8, 36.44], [-4.1, 6.29, 34.83], [-4.49, 3.23, 33.51], [-4.04, 9.49, 33.48], [-2.95, 8.83, 33.48], [-6.24, 7.46, 31.78], [-8.28, 9.1, 52.81], [-5.2, 10.31, 51.46], [-7.85, 12.18, 51.46], [-6.81, 11.45, 51.45], [-10.13, 10.4, 49.94], [-6.64, 11.34, 48.44], [-7.11, 8.31, 46.97], [-9.73, 10.21, 46.96], [-8.76, 9.42, 46.98], [-8.6, 12.76, 45.48], [-8.29, 9.13, 43.92], [-5.51, 10.57, 42.43], [-8.13, 12.48, 42.42], [-7.15, 11.68, 42.44], [-10.2, 10.5, 40.94], [-6.69, 11.4, 39.38], [-7.11, 8.31, 37.89], [-9.73, 10.21, 37.88], [-8.76, 9.42, 37.9], [-8.64, 12.8, 36.42], [-8.48, 9.2, 34.8], [-5.7, 10.58, 33.49], [-8.28, 12.54, 33.42], [-7.29, 11.75, 33.45], [-10.25, 10.63, 31.57]], "relaxed_positions_A": [[-8.0, 11.08, 8.14], [-9.6, 10.14, 7.67], [-9.6, 9.06, 9.39], [-11.2, 7.95, 9.41], [-8.0, 11.32, 11.02], [-9.6, 10.18, 11.01], [-9.6, 9.05, 12.62], [-8.0, 12.45, 12.62], [-8.0, 11.32, 14.22], [-9.6, 10.19, 14.22], [-9.6, 9.05, 15.82], [-11.2, 7.92, 15.82], [-8.0, 11.32, 17.42], [-9.6, 10.19, 17.42], [-9.6, 9.05, 19.02], [-11.2, 7.92, 19.02], [-8.0, 11.32, 20.62], [-9.6, 10.19, 20.62], [-9.6, 9.05, 22.22], [-11.2, 7.92, 22.22], [-8.0, 11.32, 23.83], [-9.6, 10.19, 23.82], [-9.6, 9.05, 25.42], [-11.2, 7.92, 25.44], [-8.0, 11.31, 27.05], [-9.6, 10.2, 27.04], [-9.61, 8.79, 28.3], [-8.01, 12.39, 28.79], [-4.8, 6.56, 8.14], [-6.4, 5.61, 7.67], [-6.4, 4.53, 9.39], [-4.8, 7.95, 9.41], [-4.8, 6.79, 11.02], [-6.4, 5.66, 11.01], [-6.4, 4.53, 12.62], [-4.8, 7.92, 12.62], [-4.8, 6.79, 14.22], [-6.4, 5.66, 14.22], [-6.4, 4.53, 15.82], [-4.8, 7.92, 15.82], [-4.8, 6.79, 17.42], [-6.4, 5.66, 17.42], [-6.4, 4.53, 19.02], [-4.8, 7.92, 19.02], [-4.8, 6.79, 20.62], [-6.4, 5.66, 20.62], [-6.4, 4.53, 22.22], [-4.8, 7.92, 22.22], [-4.8, 6.79, 23.82], [-6.4, 5.66, 23.82], [-3.2, 9.05, 25.42], [-4.8, 7.92, 25.44], [-4.8, 6.78, 27.04], [-6.4, 5.67, 27.04], [-3.18, 8.79, 28.3], [-4.79, 7.87, 28.75], [-8.0, 6.56, 8.14], [-6.4, 10.14, 7.67], [-6.4, 9.06, 9.39], [-8.0, 7.95, 9.41], [-8.0, 6.79, 11.02], [-6.4, 10.18, 11.01], [-6.4, 9.05, 12.62], [-8.0, 7.92, 12.62], [-8.0, 6.79, 14.22], [-6.4, 10.19, 14.22], [-6.4, 9.05, 15.82], [-8.0, 7.92, 15.82], [-8.0, 6.79, 17.42], [-6.4, 10.19, 17.42], [-6.4, 9.05, 19.02], [-8.0, 7.92, 19.02], [-8.0, 6.79, 20.62], [-6.4, 10.19, 20.62], [-6.4, 9.05, 22.22], [-8.0, 7.92, 22.22], [-8.0, 6.79, 23.83], [-6.4, 10.19, 23.82], [-6.4, 9.05, 25.42], [-8.0, 7.92, 25.44], [-8.0, 6.78, 27.05], [-6.4, 10.21, 27.03], [-6.4, 8.8, 28.29], [-8.0, 7.87, 28.78], [-1.6, 6.56, 8.14], [-3.2, 5.61, 7.67], [-3.2, 4.53, 9.39], [-4.8, 3.43, 9.41], [-1.6, 6.79, 11.02], [-3.2, 5.66, 11.01], [-3.2, 4.53, 12.62], [-1.6, 7.92, 12.62], [-1.6, 6.79, 14.22], [-3.2, 5.66, 14.22], [-3.2, 4.53, 15.82], [-4.8, 3.4, 15.82], [-1.6, 6.79, 17.42], [-3.2, 5.66, 17.42], [-3.2, 4.53, 19.02], [-4.8, 3.4, 19.02], [-1.6, 6.79, 20.62], [-3.2, 5.66, 20.62], [-3.2, 4.53, 22.22], [-4.8, 3.4, 22.22], [-1.6, 6.79, 23.83], [-3.2, 5.66, 23.82], [-3.2, 4.52, 25.41], [-1.6, 7.92, 25.44], [-1.6, 6.78, 27.05], [-3.2, 5.67, 27.03], [-3.2, 4.25, 28.29], [-1.59, 7.85, 28.8], [-11.2, 11.08, 8.14], [0.0, 1.09, 7.67], [0.0, 0.0, 9.39], [1.6, 3.43, 9.41], [-11.2, 11.32, 11.02], [0.0, 1.13, 11.01], [0.0, 0.0, 12.62], [1.6, 3.4, 12.62], [1.6, 2.26, 14.22], [0.0, 1.13, 14.22], [0.0, 0.0, 15.82], [1.6, 3.4, 15.82], [1.6, 2.26, 17.42], [0.0, 1.13, 17.42], [0.0, 0.0, 19.02], [1.6, 3.4, 19.02], [1.6, 2.26, 20.62], [0.0, 1.13, 20.62], [0.0, 0.0, 22.22], [1.6, 3.4, 22.22], [-11.2, 11.32, 23.82], [0.0, 1.13, 23.82], [-9.6, 13.57, 25.41], [1.6, 3.39, 25.44], [1.6, 2.26, 27.04], [0.0, 1.14, 27.03], [-9.6, 13.32, 28.3], [1.6, 3.34, 28.77], [-1.6, 2.03, 8.14], [0.0, 5.61, 7.67], [0.0, 4.53, 9.39], [-1.6, 3.43, 9.41], [-1.6, 2.26, 11.02], [0.0, 5.66, 11.01], [0.0, 4.53, 12.62], [-1.6, 3.4, 12.62], [-1.6, 2.26, 14.22], [0.0, 5.66, 14.22], [0.0, 4.53, 15.82], [-1.6, 3.4, 15.82], [-1.6, 2.26, 17.42], [0.0, 5.66, 17.42], [0.0, 4.53, 19.02], [-1.6, 3.4, 19.02], [-1.6, 2.26, 20.62], [0.0, 5.66, 20.62], [0.0, 4.53, 22.22], [-1.6, 3.4, 22.22], [-1.6, 2.26, 23.82], [-0.0, 5.66, 23.82], [0.0, 4.52, 25.41], [-1.6, 3.39, 25.43], [-1.6, 2.25, 27.03], [-0.0, 5.67, 27.03], [0.0, 4.26, 28.29], [-1.6, 3.32, 28.75], [0.21, 3.11, 52.83], [-9.51, 13.37, 51.49], [0.65, 6.19, 51.49], [1.69, 5.46, 51.48], [-1.64, 4.41, 49.96], [1.85, 5.34, 48.46], [1.38, 2.32, 46.99], [-1.24, 4.22, 46.99], [-0.26, 3.43, 47.0], [-0.1, 6.77, 45.5], [0.21, 3.14, 43.94], [2.98, 4.58, 42.45], [0.36, 6.48, 42.45], [1.34, 5.69, 42.46], [-1.7, 4.51, 40.96], [1.81, 5.4, 39.4], [1.38, 2.32, 37.91], [-1.24, 4.22, 37.91], [-0.26, 3.43, 37.92], [-0.08, 6.79, 36.44], [0.18, 3.25, 34.8], [2.91, 4.7, 33.37], [-2.89, 2.13, 33.39], [-1.87, 1.36, 33.37], [-1.73, 4.84, 31.73], [-4.06, 6.13, 52.83], [-0.97, 7.33, 51.49], [-3.62, 9.21, 51.49], [-2.58, 8.47, 51.48], [-5.9, 7.43, 49.96], [-2.41, 8.36, 48.46], [-2.89, 5.33, 46.99], [-5.51, 7.24, 46.99], [-4.53, 6.44, 47.0], [-4.37, 9.79, 45.5], [-4.06, 6.16, 43.94], [-1.29, 7.6, 42.45], [-3.91, 9.5, 42.45], [-2.93, 8.71, 42.46], [-5.97, 7.52, 40.96], [-2.46, 8.42, 39.4], [-2.89, 5.33, 37.91], [-5.51, 7.24, 37.91], [-4.53, 6.44, 37.92], [-4.38, 9.81, 36.46], [-4.11, 6.28, 34.87], [-4.52, 3.25, 33.42], [-4.08, 9.5, 33.42], [-2.99, 8.84, 33.42], [-6.15, 7.44, 31.83], [-8.32, 9.15, 52.83], [-5.24, 10.35, 51.49], [-7.89, 12.23, 51.49], [-6.85, 11.49, 51.48], [-10.17, 10.45, 49.96], [-6.68, 11.38, 48.46], [-7.15, 8.35, 46.99], [-9.77, 10.26, 46.99], [-8.8, 9.46, 47.0], [-8.64, 12.81, 45.5], [-8.33, 9.18, 43.94], [-5.55, 10.61, 42.45], [-8.17, 12.52, 42.45], [-7.2, 11.73, 42.46], [-10.24, 10.54, 40.96], [-6.73, 11.44, 39.4], [-7.15, 8.35, 37.91], [-9.77, 10.26, 37.91], [-8.8, 9.46, 37.92], [-8.66, 12.83, 36.42], [-8.47, 9.22, 34.85], [-5.71, 10.62, 33.43], [-8.31, 12.57, 33.37], [-7.3, 11.79, 33.39], [-10.16, 10.56, 31.59]], "largest_force_eV_per_A": 0.015}, "notes_on_the_results": {"warnings": ["The slab of Rb₂PtC₂ carries a field, by which its levels are put 0.18 eV higher at the interface than in its middle. The values are less sure for that.", "The joined cell has next to no gap in r²SCAN, so the offsets depend on how the states there are filled."]}, "run_times": ["structure search with the learned potential PET-MAD and D3 (243 atoms): 742 s on 16 vCPUs (AMD EPYC).", "r²SCAN+rVV10 potentials and edges of a bulk crystal in our DFT code, 2 runs (2 to 5 atoms): 4 to 6 s each on 16 vCPUs (AMD EPYC, Intel Xeon).", "HSE06 band edges of a bulk crystal in our DFT code, 2 runs (2 to 5 atoms): 6 to 7 s each on 16 vCPUs (AMD EPYC, Intel Xeon).", "r²SCAN+rVV10 relaxation of a slab in our DFT code, 3 runs (75 to 243 atoms): 101 to 1,231 s each on 16 vCPUs (Intel Xeon).", "r²SCAN+rVV10 single point of a slab in our DFT code, 3 runs (75 to 243 atoms): 26 to 342 s each on 16 vCPUs (AMD EPYC, Intel Xeon)."]}